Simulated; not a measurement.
{"formula": "NaB13C2", "space_group": "Imma", "property": "Bader charges", "method": {"name": "r²SCAN, with Bader's analysis of the density", "program": "our DFT code", "known_error": "In our tests on over 100 crystals, our DFT code's and VASP's mean charges of an element differed by 0.01 e in the median, and by about 0.3 e at most, in perchlorates, where our DFT code's match a calculation with all the electrons."}, "notes": ["Sites are numbered by element in the order of the structure's list, and are given only where an element's atoms differ by 0.05 e or more.", "A Bader charge is not an oxidation state: in a salt it's usually smaller, and in an alloy it also counts how the atoms share the space.", "Our own script averages the atoms' charges, and gives any maximum of the density on a bond between two like atoms of a non-metal or metalloid to those atoms.", "The remaining notes are on the crystal's structure and ground state.", "The gap in r²SCAN is typically 20 to 30% too narrow, by our tests."], "structure": {"cell": {"a": 5.66, "b": 10.917, "c": 8.07}, "sites": [["Na", "4e", 0, 0.25, 0.1592], ["B", "4e", 0, 0.25, 0.8551], ["B", "8h", 0, 0.0744, 0.6756], ["B", "8h", 0, 0.1661, 0.4855], ["B", "16j", 0.1608, 0.0664, 0.3407], ["B", "16j", 0.2465, 0.0717, 0.9487], ["C", "8h", 0, 0.1205, 0.8686]], "relaxed_in": "r²SCAN", "starting_structure": "a guess, made by putting other elements into another crystal's structure, and relaxing or resizing it with learned potentials"}, "values": {"mean_charges_e": {"Na": 0.86, "B": 0.34, "C": -2.62}, "charges_of_unlike_sites_e": {"B1": 2.06, "B2": 0.38, "B3": 0.02, "B4": -0.09, "B5": 0.47}, "mean_basin_volumes_Å3": {"Na": 7.6, "B": 6.8, "C": 14.5}}, "ground_state": {"method": "r²SCAN", "program": "our DFT code", "energy_above_hull_meV_per_atom": 0, "magnetic_order": "none"}, "run_times": {"this_property": ["Our DFT code, r²SCAN single point with Bader charges (32 atoms, 192 k-points): 14 s on 16 vCPUs (AMD EPYC)."]}}